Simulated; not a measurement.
{"formula": "YAtCl2", "space_group": "C2/m", "property": "effective masses", "method": {"name": "r²SCAN+rVV10 without spin–orbit coupling or phonons, as the bare bands' conductivity masses, averaged over each edge's carriers at 300 K", "program": "The DFT code and BoltzTraP2 26.3.1"}, "notes": ["The layers lie in the ab plane.", "A carrier's mass is the harmonic mean over directions.", "The distance to the next band is the least at one k-point, among the states within 0.1 eV of the edge.", "Spin–orbit coupling on its heavy atoms can change the masses markedly.", "Coordinates of k are in the reciprocal axes of the conventional cell.", "The remaining notes are on the crystal's structure and ground state.", "Nearly all the compounds of At from which the hull is built are copies of like elements' compounds, so a missing competing phase is likelier than usual.", "Spin–orbit coupling, left out unless a result names it, is strong in At. In our r²SCAN tests it raised four astatides' formation energies by 0.2 eV per At atom, lowered KAtF₄'s by as much, and narrowed the astatides' gaps by up to 0.9 eV.", "The gap of a halide in r²SCAN+rVV10 is typically 25 to 35% too narrow, by our tests.", "With spin–orbit coupling a gap in r²SCAN+rVV10 is usually too narrow, so it needn't be nearer the real one than the gap without."], "caution": "Some of these results are doubtful; see the notes after them.", "structure": {"cell": {"a": 6.725, "b": 13.084, "c": 6.483, "beta": 99.42}, "sites": [["Y", "4g", 0, 0.1689, 0], ["At", "4i", 0.2277, 0, 0.2833], ["Cl", "8j", 0.2157, 0.3091, 0.2328]], "relaxed_in": "r²SCAN+rVV10", "starting_structure": "a guess, made by putting other elements into another crystal's structure, with its cell estimated from like compounds, by learned potentials and a fit to DFT's volumes"}, "values": {"electron_mass_mₑ": 0.95, "electron_masses_by_direction_mₑ": {"at 2° from [101]": 0.7, "along b": 0.79, "at 4° from [10−1]": 2.2}, "electron_mass_within_layers_mₑ": 0.92, "electron_density_of_states_mass_mₑ": 1.0, "effective_density_of_conduction_states_at_300_K_per_cm3": 2.5e+19, "conduction_bottom_at": "zone-boundary point k = (0, 1, 0)", "distance_to_the_next_conduction_band_eV": 0.32, "hole_mass_mₑ": 5.9, "hole_masses_by_direction_mₑ": {"at 2° from c": 2.7, "at 2° from the normal to the bc plane": 9.2, "along b": 27}, "hole_mass_within_layers_mₑ": 13, "hole_density_of_states_mass_mₑ": 7.7, "effective_density_of_valence_states_at_300_K_per_cm3": 5.3e+20, "valence_top_at": "near k = (0.64, 0, −0.46)", "distance_to_the_next_valence_band_eV": 0.12}, "ground_state": {"method": "r²SCAN+rVV10", "program": "dft", "energy_above_hull_meV_per_atom": 25, "magnetic_order": "none"}, "notes_on_the_results": {"notes": ["With spin–orbit coupling the valence top is at Γ, so the holes' masses may differ from these."], "on_the_method": {"known_error": "We have no test on bands as narrow as its holes', whose masses depend strongly on the functional, and whose real carriers often hop as small polarons."}}, "run_times": {"this_property": ["r²SCAN+rVV10 single point with band energies, 5 runs (8 atoms, 36 k-points): from 8 s (bands at 64 k-points) to 41 s (bands at 320 k-points) on 16 vCPUs (Intel Xeon), summing to 1.9 min.", "r²SCAN+rVV10 single point with band energies (8 atoms, 36 k-points, bands at 1 k-point): 11 s on 4 vCPUs (AMD EPYC).", "BoltzTraP2, band interpolation and Boltzmann transport (8 atoms, 4 bands, 579 irreducible k-points): 7 s on 4 vCPUs (AMD EPYC).", "Together these used 32 vCPU-minutes."]}}